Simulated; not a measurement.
{"formula": "PdSc7Br12", "space_group": "R-3", "property": "a calculation that gave no result", "of": {"calculation": "magnetocrystalline anisotropy", "settings": {"functional": "r2SCAN", "self-consistent": false}}, "method": {"name": "magnetocrystalline anisotropy, for the crystal as relaxed in r²SCAN+rVV10", "program": "dft"}, "notes": ["The remaining notes are on the crystal's structure and ground state.", "Without a U, the gap in r²SCAN+rVV10 of a compound with moments on an open d shell can be several times too narrow.", "r²SCAN+rVV10 can choose the wrong magnetic order, or give one to a crystal that really has none."], "caution": "The crystal's structure or ground state is in some doubt; see the notes after the results.", "structure": {"cell": {"a": 13.901, "c": 9.472}, "sites": [["Pd", "3a", 0, 0, 0], ["Sc", "3b", 0, 0, 0.5], ["Sc", "18f", 0.0468, 0.167, 0.8459], ["Br", "18f", 0.0215, 0.5862, 0.6605], ["Br", "18f", 0.0515, 0.1811, 0.3376]], "relaxed_in": "r²SCAN+rVV10", "starting_structure": "a guess, made by putting other elements into another crystal's structure, and relaxing or resizing it with learned potentials"}, "ground_state": {"method": "r²SCAN+rVV10", "program": "dft", "energy_above_hull_meV_per_atom": 12, "magnetic_order": "ferromagnetic", "kind_of_order_is_decided_in_this_method": false}, "notes_on_the_results": {"notes": ["The anisotropy is not settled, since the spins' response to spin–orbit coupling could not be solved in second variation. Self-consistent runs, which don't need that response, weren't made.", "The remaining notes are on the crystal's structure and ground state.", "The magnetic order is undecided, since the lowest states are too close to rank with confidence. The spins lie 8.6 Å or more apart and hardly couple, so they would be paramagnetic at all but the lowest temperatures."]}, "run_times": {"this_calculation": ["r²SCAN single point with force-theorem magnetic anisotropy, stopped by an error (20 atoms, 28 k-points, spin-polarised): 40 s on 16 vCPUs (AMD EPYC).", "r²SCAN single point (20 atoms, 28 k-points, spin-polarised): 65 s on 4 vCPUs (Intel Xeon).", "pymatgen, Ewald sums of magnetic dipoles: 1 s on 4 vCPUs (AMD EPYC).", "Together these used 15 vCPU-minutes."]}}